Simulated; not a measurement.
{"formula": "Rb2KEuI6", "space_group": "C2/m", "property": "magnetic ground state among collinear orders", "method": {"name": "r²SCAN+rVV10", "program": "dft", "known_error": "On compounds whose moments are Eu's in our tests, it told rightly whether a magnet has a net moment or is an antiferromagnet in 40 of 65, gave a net moment to 25 of the 51 antiferromagnets, and gave moments to all 6 that have no magnetic order. Its competing phases and elements may have used any of our builds. Put on one zero, their energies agreed within 0.13 meV per atom in nine of ten, but about one magnetic run in fifty ended in another state."}, "notes": ["The moments are spins alone, and a site's is that within a sphere whose radius is about 0.4 of its atom's shortest bond.", "A label such as I2 counts that element's sites, in the structure's order.", "The values with spin–orbit coupling rest on a further run, with no atom moved and the spins started along c. All the others leave it out.", "The polarisation is averaged over about 0.1 eV.", "r²SCAN can make the volume of a compound of divalent Eu 5% too small."], "caution": "Some of these results are doubtful; see the notes after them.", "values": {"magnetic_order": "ferromagnetic", "kind_of_order_is_decided_in_this_method": false, "net_moment_μB_per_formula_unit": 6.0, "magnetisation_T": 0.15, "site_moments_μB": {"Eu": 6.44, "I2": -0.07, "I1": -0.07}, "spin_polarisation_at_fermi_level_percent": 99, "whole_band_gap_of_the_insulating_spin_eV": 4.39, "with_spin_orbit": {"sizes_of_spin_moments_μB": {"Eu": 6.43}, "net_spin_moment_μB_per_formula_unit": 6.06}, "without_it_on_the_same_k_points": {"sizes_of_spin_moments_μB": {"Eu": 6.44}, "net_spin_moment_μB_per_formula_unit": 6.0}, "list_of_orders_from_another_structure_or_filling": [{"order": "spins opposed in 7/12 of the Eu–Eu pairs at 8.92 Å", "energy_meV_per_magnetic_atom": -81}, {"order": "spins opposed in half of the Eu–Eu pairs at 8.92 Å", "energy_meV_per_magnetic_atom": -21}, {"order": "spins opposed in 2/3 of the Eu–Eu pairs at 8.92 Å", "energy_meV_per_magnetic_atom": -17.8}, {"order": "parallel spins", "energy_meV_per_magnetic_atom": 0}]}, "structure": {"cell": {"a": 14.118, "b": 8.641, "c": 8.98, "beta": 120.3}, "sites": [["Rb", "4i", 0.2272, 0, 0.7189], ["K", "2a", 0, 0, 0], ["Eu", "2d", 0, 0.5, 0.5], ["I", "4i", 0.2752, 0, 0.1585], ["I", "8j", 0.0722, 0.2473, 0.3344]], "relaxed_in": "r²SCAN+rVV10", "starting_structure": "a guess, made by putting other elements into a known structure and scaling its cell"}, "ground_state": {"method": "r²SCAN+rVV10", "program": "dft", "energy_above_hull_meV_per_atom": 56}, "notes_on_the_results": {"notes": ["By their coarse meshes of k-points, the list's energies can be several meV off.", "The crystal's relaxation began in space group Fm-3m with 10 atoms in the primitive cell, and didn't keep that symmetry.", "The magnetic order is undecided, since the lowest states are too close to rank with confidence. One of them has opposed spins and no net moment, and the values are for another.", "This is the lowest state found from eight collinear starts. The list's distances and energies, per Eu, are from rougher runs with fewer k-points, on the structure to which parallel spins first relaxed. With the two compared states relaxed and with the full k-points, the best other state lies 0.1 meV per Eu higher.", "Parallel spins gain 729 meV per Eu on leaving the crystal's symmetry, under which the electrons share a degenerate level's orbitals equally. That comes from filling some of those orbitals rather than others, together with the distortion, and mostly from the filling if the atoms hardly move.", "The list is from before parallel spins gained 729 meV per Eu, so its differences hold much of that gain, and aren't couplings of the spins.", "The ground state's Fermi level lies about 0.3 eV below a gap of about 3.7 eV, with 1 hole between them for every 10 atoms. It is a half-metal, with its gap in the minority spin. r²SCAN puts europium's filled 4f states too high, which often closes a gap, and then makes its magnetic order and spin polarisation unreliable. In that functional the crystal's electrons nearly fill whole bands, so the real one may well be a semiconductor.", "r²SCAN+rVV10 can choose the wrong magnetic order in a metal."]}}